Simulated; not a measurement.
{"series": "Ordered monolayers: R = phenyl; bare AlN(10-10); 2.59 molecules per nm²", "what_changes": "the head", "about": "These values are gathered from the members' own records, and the series may have further members that aren't given here. A pair of members is compared in the methods that have both. The methods disagree on it if two put it in opposite orders, each by more than any stated margin, and it's otherwise too close to tell if one is within that margin. Signs are counted likewise. A percentage is null where the mean size is within the margin. Agreement between methods doesn't show that they're right.", "quantities": [{"quantity": "the energy of the equation, per molecule, in eV", "methods_and_checks": ["Plane-wave PAW DFT in VASP 6.6.1, at 0 K with no vibrations. rev-vdW-DF2 relaxed the structures, and r²SCAN+rVV10, optB88-vdW and BEEF-vdW are single points on those. These calculations missed our marks against measured monolayers, as their changes of work function are off by 69 to 87%, mostly too negative, and their energies are unchecked. A second, harder search of 55 random layers found a packing over 0.1 eV lower for 3 of them, by up to 0.3 eV (16%). It moved their changes of work function, which depend strongly on the packing, by about 0.14 eV (12%) on average, and by up to 1.6 eV."], "members": [{"member": "R–COOH → RCOO* + H*", "rev-vdW-DF2": -4.79, "r²SCAN+rVV10": -5.11, "optB88-vdW": -5.02, "BEEF-vdW": -4.54}, {"member": "R–NH₂ → RNH₂*", "note": "Protons moved as it relaxed. In each cell the molecules have given 2 to the face, where by the equation they give none. The values are of the relaxed structure.", "rev-vdW-DF2": -3.11, "r²SCAN+rVV10": -3.37, "optB88-vdW": -3.28, "BEEF-vdW": -2.68}, {"member": "R–OH → RO* + H*", "rev-vdW-DF2": -3.9, "r²SCAN+rVV10": -4.16, "optB88-vdW": -4.08, "BEEF-vdW": -3.52}, {"member": "R–PO(OH)₂ → RPO₃H* + H*", "note": "Protons moved as it relaxed. In each cell the molecules have given 4 to the face, where by the equation they give 2. The values are of the relaxed structure.", "rev-vdW-DF2": -6.64, "r²SCAN+rVV10": -7.06, "optB88-vdW": -6.91, "BEEF-vdW": -6.34}, {"member": "R–SH → RS* + H*", "rev-vdW-DF2": -3.49, "r²SCAN+rVV10": -3.74, "optB88-vdW": -3.64, "BEEF-vdW": -3.0}, {"member": "R–SO₃H → RSO₃* + H*", "rev-vdW-DF2": -5.11, "r²SCAN+rVV10": -5.47, "optB88-vdW": -5.39, "BEEF-vdW": -4.82}], "agreement": {"margin": 0.1, "all methods": {"on_each_member's_sign": {"agree": 6, "disagree": 0}, "on_each_pair's_order": {"agree": 15, "disagree": 0}}, "r²SCAN+rVV10 against rev-vdW-DF2": {"on_each_member's_sign": {"agree": 6, "disagree": 0}, "on_each_pair's_order": {"agree": 15, "disagree": 0}, "mean_difference": -0.312, "mean_absolute_difference_as_percent_of_the_mean_size": 6.9, "mean_absolute_difference_in_changes_between_members_as_percent_of_their_mean_size": 5.2}, "optB88-vdW against rev-vdW-DF2": {"on_each_member's_sign": {"agree": 6, "disagree": 0}, "on_each_pair's_order": {"agree": 15, "disagree": 0}, "mean_difference": -0.213, "mean_absolute_difference_as_percent_of_the_mean_size": 4.7, "mean_absolute_difference_in_changes_between_members_as_percent_of_their_mean_size": 4.3}, "BEEF-vdW against rev-vdW-DF2": {"on_each_member's_sign": {"agree": 6, "disagree": 0}, "on_each_pair's_order": {"agree": 15, "disagree": 0}, "mean_difference": 0.357, "mean_absolute_difference_as_percent_of_the_mean_size": 7.9, "mean_absolute_difference_in_changes_between_members_as_percent_of_their_mean_size": 7.3}}}, {"quantity": "the change of work function, in eV", "methods_and_checks": ["Plane-wave PAW DFT in VASP 6.6.1, at 0 K with no vibrations. rev-vdW-DF2 relaxed the structures, and r²SCAN+rVV10, optB88-vdW and BEEF-vdW are single points on those. These calculations missed our marks against measured monolayers, as their changes of work function are off by 69 to 87%, mostly too negative, and their energies are unchecked. A second, harder search of 55 random layers found a packing over 0.1 eV lower for 3 of them, by up to 0.3 eV (16%). It moved their changes of work function, which depend strongly on the packing, by about 0.14 eV (12%) on average, and by up to 1.6 eV."], "members": [{"member": "R–COOH → RCOO* + H*", "rev-vdW-DF2": -1.62, "r²SCAN+rVV10": -1.63, "optB88-vdW": -1.63, "BEEF-vdW": -1.55}, {"member": "R–NH₂ → RNH₂*", "note": "Protons moved as it relaxed. In each cell the molecules have given 2 to the face, where by the equation they give none. The values are of the relaxed structure.", "rev-vdW-DF2": -0.84, "r²SCAN+rVV10": -0.82, "optB88-vdW": -0.84, "BEEF-vdW": -0.75}, {"member": "R–OH → RO* + H*", "rev-vdW-DF2": -0.83, "r²SCAN+rVV10": -0.81, "optB88-vdW": -0.83, "BEEF-vdW": -0.75}, {"member": "R–PO(OH)₂ → RPO₃H* + H*", "note": "Protons moved as it relaxed. In each cell the molecules have given 4 to the face, where by the equation they give 2. The values are of the relaxed structure.", "rev-vdW-DF2": 0.57, "r²SCAN+rVV10": 0.67, "optB88-vdW": 0.58, "BEEF-vdW": 0.74}, {"member": "R–SH → RS* + H*", "rev-vdW-DF2": -0.64, "r²SCAN+rVV10": -0.61, "optB88-vdW": -0.64, "BEEF-vdW": -0.57}, {"member": "R–SO₃H → RSO₃* + H*", "rev-vdW-DF2": -0.96, "r²SCAN+rVV10": -0.93, "optB88-vdW": -0.96, "BEEF-vdW": -0.88}], "agreement": {"margin": 0.3, "all methods": {"on_each_member's_sign": {"agree": 6, "disagree": 0}, "on_each_pair's_order": {"agree": 10, "disagree": 0, "too_close_to_tell": 5}}, "r²SCAN+rVV10 against rev-vdW-DF2": {"on_each_member's_sign": {"agree": 6, "disagree": 0}, "on_each_pair's_order": {"agree": 10, "disagree": 0, "too_close_to_tell": 5}, "mean_difference": 0.0317, "mean_absolute_difference_as_percent_of_the_mean_size": 3.8, "mean_absolute_difference_in_changes_between_members_as_percent_of_their_mean_size": 4.9}, "optB88-vdW against rev-vdW-DF2": {"on_each_member's_sign": {"agree": 6, "disagree": 0}, "on_each_pair's_order": {"agree": 10, "disagree": 0, "too_close_to_tell": 5}, "mean_difference": 0.0, "mean_absolute_difference_as_percent_of_the_mean_size": 0.4, "mean_absolute_difference_in_changes_between_members_as_percent_of_their_mean_size": 0.8}, "BEEF-vdW against rev-vdW-DF2": {"on_each_member's_sign": {"agree": 6, "disagree": 0}, "on_each_pair's_order": {"agree": 10, "disagree": 0, "too_close_to_tell": 5}, "mean_difference": 0.0933, "mean_absolute_difference_as_percent_of_the_mean_size": 10.3, "mean_absolute_difference_in_changes_between_members_as_percent_of_their_mean_size": 4.7}}}]}